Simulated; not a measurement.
{"material": "P4/mmm BaNb₄O₆(100) on Pmc2₁ ScAlN₂(110) [wurtzite (10-10)]", "family": "metals on semiconductors and insulators", "design": {"substrate": "ScAlN2", "film": "BaNb4O6", "fit": 1}, "method": "One abrupt interface between two stoichiometric slabs in vacuum, at 0 K, with the film strained to the substrate. Indices are on the axes of each space group's standard setting. Each crystal was relaxed beforehand in r²SCAN+rVV10 in VASP. The learned potential PET-MAD ranked its faces and endings, and with D3 chose the arrangement, and but for magnetic metals and some other magnets set the film's thinning and inner displacements and each slab's far face, which DFT holds as they are. r²SCAN+rVV10 in our DFT code (PAW, 480 eV, dipole correction) relaxed up to 6 Å on each side of the interface, and the same atoms of each slab alone, for up to three pairs of endings. The values are those of the pair with the highest work of separation less the cost of its two cuts, which is the potential's less what the bare slabs gain in DFT. Band edges are those of the unstrained bulk crystals in HSE06, plus any spin–orbit shift from r²SCAN in VASP, lined up by the atoms' potentials in each slab's middle, and followed to the interface along any field there.", "check_against_measurements": {"summary": "The barriers were compared with published measurements on 249 pairs, whatever face was measured and with a pair's two barriers related by its measured gap, and were 0.45 eV off for electrons and 0.53 for holes (root mean square), with the largest misses on wide gaps. Their differences between two substrates under one metal beat predicting none, though for electrons only narrowly without the gaps of over 5 eV, but those between two metals on one substrate didn't: they were 0.44 eV off against 0.38, though 70% of those measured at 0.2 eV or more had the right sign. The works were compared with those of 62 pairs, mostly from liquid drops on ceramics or glass and then raised by 28% (the median by which the solid metals' calculated surface energies exceed their liquids' measured surface tensions), and were 0.76 J/m² too high on average, most of all on nitrides, SiC and diamond, and their differences were worse than predicting none (1.04 against 0.54 J/m²). The dipole is unchecked. Where two metals' barriers were calculated to differ by 0.65 eV or more, the measured difference was typically a third of that, so a ranking of metals is the calculation's, and may not hold in real contacts. The 25 electron barriers that were calculated at 0.6 eV or less, with 1.5 eV or more for holes, were 0.5 eV too low on average. About a fifth of the library was added after this comparison: most of its magnets, ordered alloys and semimetals, every crystal of over 24 atoms, and those with Pr, Nd or a noble gas. Eleven electron barriers with those metals, seven of them Cr's, were then 0.77 eV off, or 0.43 without Cr on BN, which was 2.2 eV too low. Three more were stopped unfinished.", "properties": {"electron barrier": {"bar": "missed, with an error in a change of substrate of 0.63 eV, against a bar of 0.40 and 1.31 for predicting no change", "least_change_taken_as_resolved": "0.65 eV"}, "hole barrier": {"bar": "missed, with an error in a change of substrate of 0.80 eV, against a bar of 0.40 and 1.71 for predicting no change", "least_change_taken_as_resolved": "0.8 eV"}}, "failed": {"a barrier's change between two metals on one substrate": "an error of 0.44 eV, against a bar of 0.40 and 0.38 for predicting no change", "work of separation": "an error in a change of 1.04 J/m², against a bar of 0.45 and 0.54 for predicting no change"}}, "known_limit": "Against measurements of liquid metals on crystals with a gap, this method's works of separation did worse than predicting no change. They are those of ideal, clean faces, and can be many times the measured ones, above all on diamond, SiC and nitrides.", "warnings": ["ScAlN₂ is a small ordered cell, which stands for a crystal whose mixed atoms are usually disordered. Its gap and band edges may differ from a random one's by a few tenths of an eV.", "Nothing tests how far the two crystals would react in time, or whether this interface could be grown. Other faces, endings or oxygen contents can give very different values."], "substrate": {"formula": "ScAlN2", "space_group": "Pmc2_1", "lattice_lengths_A": [3.322, 5.916, 4.934], "face": "(110)", "cells_in_the_ending": 1, "outer_planes_before_relaxing": "ScAlN₂, ScAlN₂ at 1.0 Å, ScAlN₂ at 3.0 Å", "on_the_relaxed_bare_face": "each element's outermost atom lies at a depth of 0.0 Å for Sc, 0.1 Å for N and 0.5 Å for Al", "hse06_gap_eV": 4.21, "r2scan_rvv10_gap_without_spin_orbit_coupling_eV": 3.37, "spin_orbit_coupling_included": false, "bare_ionisation_energy_eV": 5.17, "bare_electron_affinity_eV": 0.96}, "film": {"formula": "BaNb4O6", "space_group": "P4/mmm", "lattice_lengths_A": [4.181, 4.181, 8.195], "face": "(100)", "cells_in_the_ending": 1, "outer_planes_before_relaxing": "Nb₃O₃, BaNbO₃ at 2.1 Å", "on_the_relaxed_bare_face": "each element's outermost atom lies at a depth of 0.0 Å for O, 0.3 Å for Nb and 2.5 Å for Ba", "note": "The lattice lengths are the unstrained crystal's, and the bare levels the strained film's.", "bare_work_function_eV": 3.25}, "fit": "3 cells of BaNb₄O₆(100) on 3 of ScAlN₂(110), with [001] along [1-11], in 100.4 Å² and 267 atoms; the film is strained by +2.6% and −4.8% in the plane and +0.8% along its normal", "values": {"electron_barrier_eV": 1.36, "hole_barrier_eV": 2.85, "work_of_separation_J_per_m2": 2.21, "shortest_distance_across_A": 1.83, "interface_dipole_eV": 0.92}, "standard_errors": {}, "definitions": {"electron_barrier_eV": "The substrate's conduction edge less the Fermi level.", "hole_barrier_eV": "The Fermi level less the substrate's valence edge.", "work_of_separation_J_per_m2": "The energy to part the interface into two relaxed slabs, with the film still strained.", "shortest_distance_across_A": "The shortest distance between an atom of the substrate and one of the film.", "interface_dipole_eV": "How far joining raises the film's levels against the substrate's, from where a common vacuum level puts them."}, "search": ["the learned potential PET-MAD, with D3's dispersion, relaxed 32 placings of 2 pairs of endings, and has a work of separation of 2.45 J/m² for this one", "ScAlN₂ ends, before relaxing and in one cell of its face, in ScAlN₂, ScAlN₂ at 1.0 Å, ScAlN₂ at 3.0 Å", "BaNb₄O₆ ends, before relaxing and in one cell of its face, in Nb₃O₃, BaNbO₃ at 2.1 Å", "ScAlN₂'s indices are on its ordered cell's axes, and its (110) is the (10-10) face of its parent wurtzite"], "other_endings": ["in the same DFT with BaNb₄O₆ ending in BaNbO₃, Nb₃O₃ at 2.1 Å, which ranks 1.15 J/m² behind: electron barrier 1.81 eV, hole barrier 2.40 eV, dipole −0.76 eV and work of separation 1.13 J/m², with a bare work function of 2.01 eV for BaNb₄O₆ and O–Al nearest across (its joined cell's furthest atom, of Al, moved 0.71 Å)"], "bonding": "shortest distance across 1.83 Å (O–Al, the film's atom first); contacts within 1.17 times their covalent radii and 0.7 Å of both atoms' shortest: O–Al 1.0 per nm² at 1.83 Å, Nb–N 7.0 per nm² at 2.11–2.45 Å, O–Sc 4.0 per nm² at 2.16–2.46 Å, Nb–Al 3.0 per nm² at 2.70–2.92 Å, Nb–Sc 2.0 per nm² at 2.80–2.84 Å", "structure": {"cell_A": [[4.934, 6.784, 0.0], [-9.868, 6.784, 0.0], [0.0, 0.0, 44.8]], "symbols": "N Sc Al N N Al Sc N N Sc Al N N Al Sc N N Sc Al N N Al Sc N N Sc Al N N Al Sc N N Sc Al N N Al Sc N N Sc Al N N Al Sc N N Sc Al N N Al Sc N N Sc Al N N Al Sc N N Sc Al N N Al Sc N N Sc Al N N Al Sc N N Sc Al N N Al Sc N N Sc Al N N Al Sc N N Sc Al N N Al Sc N N Sc Al N N Al Sc N N Sc Al N N Al Sc N N Sc Al N N Al Sc N N Sc Al N N Al Sc N N Sc Al N N Al Sc N N Sc Al N N Al Sc N N Sc Al N N Al Sc N N Sc Al N N Al Sc N Ba Nb O O O Nb Nb Nb O O O Ba Nb O O O Nb Nb Nb O O O Ba Nb O O O Nb Nb Nb O O O Ba Nb O O O Nb Nb Nb O O O Ba Nb O O O Nb Nb Nb O O O Ba Nb O O O Nb Nb Nb O O O Ba Nb O O O Nb Nb Nb O O O Ba Nb O O O Nb Nb Nb O O O Ba Nb O O O Nb Nb Nb O O O", "substrate_atoms": 168, "positions_from_the_learned_potential_A": [[-5.37, 4.73, 7.02], [-2.42, 11.46, 6.86], [-2.27, 8.01, 7.34], [-0.53, 7.91, 6.98], [-7.93, 6.41, 7.8], [-4.9, 13.14, 7.83], [-0.01, 9.66, 7.85], [-2.77, 9.68, 7.96], [-5.26, 6.38, 9.79], [-7.41, 6.29, 9.82], [-2.37, 9.66, 9.87], [-0.5, 9.54, 9.88], [-2.96, 8.08, 10.69], [-4.86, 7.99, 10.76], [-4.94, 4.52, 10.8], [-2.78, 11.26, 10.84], [-0.31, 8.01, 12.66], [-2.47, 7.97, 12.68], [-2.38, 11.28, 12.73], [-5.43, 4.39, 12.79], [-2.96, 9.74, 13.6], [-4.84, 9.63, 13.65], [-4.94, 6.16, 13.7], [-7.71, 6.12, 13.72], [-0.31, 9.64, 15.56], [-2.47, 9.59, 15.58], [-7.31, 6.12, 15.62], [-5.43, 6.02, 15.68], [-2.96, 11.36, 16.49], [-4.84, 11.26, 16.55], [-0.0, 7.78, 16.6], [-2.77, 7.74, 16.62], [-5.24, 4.48, 18.45], [-2.47, 11.22, 18.48], [-2.38, 7.75, 18.52], [-0.5, 7.64, 18.58], [-7.9, 6.2, 19.39], [-4.84, 12.88, 19.45], [-0.0, 9.41, 19.49], [-2.77, 9.37, 19.52], [-5.29, 6.17, 21.33], [-7.45, 6.13, 21.38], [-2.38, 9.39, 21.37], [-0.51, 9.3, 21.47], [-2.97, 7.83, 22.21], [-4.82, 7.75, 22.27], [-4.89, 4.33, 22.27], [-2.82, 11.02, 22.36], [-0.4, 7.62, 24.02], [-2.58, 7.62, 24.17], [-2.21, 11.15, 24.13], [-5.3, 4.31, 24.26], [-2.55, 9.53, 25.07], [-4.48, 9.53, 25.16], [-4.9, 5.89, 25.59], [-7.5, 5.89, 25.16], [-5.37, 11.51, 7.02], [2.52, 4.68, 6.86], [-7.2, 8.01, 7.34], [-5.46, 7.91, 6.98], [1.93, 6.41, 7.8], [0.04, 6.36, 7.83], [-4.94, 9.66, 7.85], [-7.7, 9.68, 7.96], [4.61, 6.38, 9.79], [2.46, 6.29, 9.82], [-7.3, 9.66, 9.87], [-5.43, 9.54, 9.88], [-7.9, 8.08, 10.69], [0.08, 1.21, 10.76], [-4.94, 11.3, 10.8], [2.16, 4.48, 10.84], [-5.24, 8.01, 12.66], [-7.4, 7.97, 12.68], [2.56, 4.5, 12.73], [-5.43, 11.18, 12.79], [1.97, 2.95, 13.6], [0.09, 2.85, 13.65], [-4.94, 12.94, 13.7], [2.16, 6.12, 13.72], [-5.24, 9.64, 15.56], [-7.4, 9.59, 15.58], [2.56, 6.12, 15.62], [-5.43, 12.8, 15.68], [1.97, 4.58, 16.49], [0.09, 4.47, 16.55], [-4.94, 7.78, 16.6], [-7.71, 7.74, 16.62], [-5.24, 11.26, 18.45], [2.46, 4.44, 18.48], [-7.31, 7.75, 18.52], [-5.43, 7.64, 18.58], [1.97, 6.2, 19.39], [0.09, 6.1, 19.45], [-4.94, 9.41, 19.49], [-7.71, 9.37, 19.52], [-5.21, 12.91, 21.38], [2.47, 6.1, 21.36], [-7.33, 9.39, 21.43], [-5.45, 9.32, 21.52], [-7.89, 7.88, 22.44], [0.07, 0.96, 22.37], [-4.98, 11.09, 22.42], [2.2, 4.26, 22.45], [-4.98, 7.82, 24.36], [-7.14, 7.89, 24.39], [2.54, 4.3, 24.33], [-5.41, 11.05, 24.58], [1.88, 2.83, 25.21], [0.04, 2.52, 25.07], [-4.63, 12.87, 25.16], [1.79, 5.69, 25.44], [-0.44, 4.73, 7.02], [-2.42, 4.68, 6.86], [2.67, 8.01, 7.34], [-0.53, 1.12, 6.98], [-3.0, 6.41, 7.8], [-4.9, 6.36, 7.83], [-0.01, 2.88, 7.85], [-2.77, 2.9, 7.96], [-0.33, 6.38, 9.79], [-2.48, 6.29, 9.82], [-2.37, 2.87, 9.87], [-0.5, 2.75, 9.88], [1.97, 8.08, 10.69], [0.08, 7.99, 10.76], [-0.01, 4.52, 10.8], [-2.78, 4.48, 10.84], [-0.31, 1.23, 12.66], [2.46, 7.97, 12.68], [-2.38, 4.5, 12.73], [-0.5, 4.39, 12.79], [-2.96, 2.95, 13.6], [0.09, 9.63, 13.65], [-0.0, 6.16, 13.7], [-2.77, 6.12, 13.72], [-0.31, 2.85, 15.56], [-2.47, 2.81, 15.58], [-2.38, 6.12, 15.62], [-0.5, 6.02, 15.68], [-2.96, 4.58, 16.49], [-4.84, 4.47, 16.55], [-0.0, 1.0, 16.6], [2.16, 7.74, 16.62], [-0.31, 4.48, 18.45], [-2.47, 4.44, 18.48], [2.56, 7.75, 18.52], [-0.5, 0.86, 18.58], [-2.96, 6.2, 19.39], [-4.84, 6.1, 19.45], [-0.0, 2.63, 19.49], [-2.77, 2.59, 19.52], [-0.29, 6.07, 21.32], [-2.43, 6.05, 21.33], [-2.38, 2.58, 21.41], [-0.49, 2.49, 21.48], [1.96, 7.84, 22.34], [0.08, 7.71, 22.22], [-0.03, 4.23, 22.37], [-2.8, 4.2, 22.37], [-0.52, 0.94, 24.25], [2.2, 7.67, 24.39], [-2.6, 4.13, 24.31], [-0.72, 3.98, 24.31], [-3.4, 2.67, 25.35], [-0.31, 9.28, 24.86], [-0.36, 5.8, 25.1], [-2.66, 5.81, 25.26], [-1.37, 3.47, 37.77], [-0.55, 8.0, 37.78], [1.09, 6.86, 37.94], [-4.27, 2.94, 37.85], [-1.78, 6.25, 37.85], [1.09, 6.86, 35.84], [0.64, 9.65, 35.84], [-1.75, 6.33, 35.84], [-3.02, 4.6, 35.88], [-2.6, 1.81, 35.73], [-0.15, 5.13, 35.72], [-1.37, 3.47, 33.66], [-0.55, 7.99, 33.63], [1.09, 6.86, 33.68], [-4.25, 2.94, 33.67], [-1.79, 6.26, 33.67], [1.08, 6.84, 31.54], [0.65, 9.66, 31.56], [-1.77, 6.33, 31.56], [-3.02, 4.6, 31.58], [-2.6, 1.79, 31.53], [-0.18, 5.12, 31.58], [-1.35, 3.56, 29.54], [-0.55, 8.01, 29.42], [1.03, 6.78, 29.41], [0.61, 9.76, 29.49], [-1.8, 6.28, 29.46], [1.43, 6.75, 27.28], [-4.12, 2.92, 27.33], [-1.97, 6.22, 27.36], [-3.08, 4.63, 27.72], [-2.58, 1.8, 27.82], [-0.17, 5.22, 27.21], [-4.66, 5.73, 37.77], [-3.84, 10.26, 37.78], [-2.2, 9.12, 37.94], [-7.56, 5.21, 37.85], [-5.07, 8.52, 37.85], [-2.2, 9.12, 35.84], [-2.65, 11.91, 35.84], [-5.04, 8.59, 35.84], [-6.31, 6.87, 35.88], [-5.89, 4.07, 35.73], [-3.44, 7.39, 35.72], [-4.66, 5.73, 33.66], [-3.84, 10.26, 33.63], [-2.2, 9.13, 33.68], [-7.54, 5.2, 33.67], [-5.08, 8.52, 33.67], [-2.17, 9.14, 31.54], [-2.62, 11.95, 31.59], [-5.03, 8.61, 31.63], [-6.31, 6.9, 31.59], [-5.87, 4.1, 31.58], [-3.44, 7.41, 31.57], [-4.68, 5.7, 29.59], [-3.73, 10.39, 29.4], [-2.18, 9.16, 29.4], [-7.49, 5.32, 29.42], [-4.98, 8.59, 29.57], [-2.24, 9.32, 27.14], [-7.52, 5.25, 27.28], [-5.14, 8.52, 27.63], [-6.06, 6.79, 27.31], [-5.78, 4.19, 27.18], [-3.47, 7.48, 27.34], [-7.95, 8.0, 37.77], [2.73, 5.74, 37.78], [-5.49, 11.38, 37.94], [-0.98, 0.68, 37.85], [1.51, 3.99, 37.85], [-5.48, 11.38, 35.84], [3.93, 7.39, 35.84], [1.54, 4.07, 35.84], [0.27, 2.34, 35.88], [-9.18, 6.34, 35.73], [-6.73, 9.65, 35.72], [-7.95, 7.99, 33.66], [2.74, 5.73, 33.63], [-5.49, 11.39, 33.68], [-0.96, 0.67, 33.67], [1.5, 4.0, 33.67], [-5.48, 11.38, 31.55], [3.93, 7.38, 31.62], [1.5, 4.04, 31.58], [0.26, 2.32, 31.58], [-9.17, 6.33, 31.6], [-6.74, 9.65, 31.55], [-7.95, 8.02, 29.6], [2.64, 5.56, 29.45], [-5.48, 11.38, 29.4], [4.04, 7.32, 29.57], [1.39, 3.95, 29.38], [-5.46, 11.19, 27.26], [-0.92, 0.77, 27.67], [1.53, 3.98, 27.05], [-0.05, 2.43, 26.93], [-9.23, 6.35, 27.29], [-6.82, 9.58, 27.64]], "relaxed_positions_A": [[-5.37, 4.73, 7.02], [-2.42, 11.46, 6.86], [-2.27, 8.01, 7.34], [-0.53, 7.91, 6.98], [-7.93, 6.41, 7.8], [-4.9, 13.14, 7.83], [-0.01, 9.66, 7.85], [-2.77, 9.68, 7.96], [-5.26, 6.38, 9.79], [-7.41, 6.29, 9.82], [-2.37, 9.66, 9.87], [-0.5, 9.54, 9.88], [-2.96, 8.08, 10.69], [-4.86, 7.99, 10.76], [-4.94, 4.52, 10.8], [-2.78, 11.26, 10.84], [-0.31, 8.01, 12.66], [-2.47, 7.97, 12.68], [-2.38, 11.28, 12.73], [-5.43, 4.39, 12.79], [-2.96, 9.74, 13.6], [-4.84, 9.63, 13.65], [-4.94, 6.16, 13.7], [-7.71, 6.12, 13.72], [-0.31, 9.64, 15.56], [-2.47, 9.59, 15.58], [-7.31, 6.12, 15.62], [-5.43, 6.02, 15.68], [-2.96, 11.36, 16.49], [-4.84, 11.26, 16.55], [-0.0, 7.78, 16.6], [-2.77, 7.74, 16.62], [-5.24, 4.48, 18.45], [-2.47, 11.22, 18.48], [-2.38, 7.75, 18.52], [-0.5, 7.64, 18.58], [-7.9, 6.2, 19.39], [-4.84, 12.88, 19.45], [-0.0, 9.41, 19.49], [-2.77, 9.37, 19.52], [-5.29, 6.15, 21.33], [-7.44, 6.11, 21.39], [-2.39, 9.38, 21.4], [-0.51, 9.29, 21.45], [-2.97, 7.82, 22.23], [-4.83, 7.74, 22.31], [-4.91, 4.31, 22.3], [-2.82, 11.01, 22.36], [-0.42, 7.59, 24.0], [-2.61, 7.59, 24.23], [-2.25, 11.11, 24.17], [-5.33, 4.26, 24.28], [-2.62, 9.5, 25.09], [-4.54, 9.51, 25.19], [-4.9, 5.82, 25.63], [-7.56, 5.87, 25.19], [-5.37, 11.51, 7.02], [2.52, 4.68, 6.86], [-7.2, 8.01, 7.34], [-5.46, 7.91, 6.98], [1.93, 6.41, 7.8], [0.04, 6.36, 7.83], [-4.94, 9.66, 7.85], [-7.7, 9.68, 7.96], [4.61, 6.38, 9.79], [2.46, 6.29, 9.82], [-7.3, 9.66, 9.87], [-5.43, 9.54, 9.88], [-7.9, 8.08, 10.69], [0.08, 1.21, 10.76], [-4.94, 11.3, 10.8], [2.16, 4.48, 10.84], [-5.24, 8.01, 12.66], [-7.4, 7.97, 12.68], [2.56, 4.5, 12.73], [-5.43, 11.18, 12.79], [1.97, 2.95, 13.6], [0.09, 2.85, 13.65], [-4.94, 12.94, 13.7], [2.16, 6.12, 13.72], [-5.24, 9.64, 15.56], [-7.4, 9.59, 15.58], [2.56, 6.12, 15.62], [-5.43, 12.8, 15.68], [1.97, 4.58, 16.49], [0.09, 4.47, 16.55], [-4.94, 7.78, 16.6], [-7.71, 7.74, 16.62], [-5.24, 11.26, 18.45], [2.46, 4.44, 18.48], [-7.31, 7.75, 18.52], [-5.43, 7.64, 18.58], [1.97, 6.2, 19.39], [0.09, 6.1, 19.45], [-4.94, 9.41, 19.49], [-7.71, 9.37, 19.52], [-5.22, 12.89, 21.36], [2.47, 6.09, 21.38], [-7.31, 9.39, 21.45], [-5.43, 9.32, 21.51], [-7.87, 7.86, 22.42], [0.09, 0.94, 22.37], [-4.98, 11.08, 22.45], [2.19, 4.25, 22.44], [-5.02, 7.79, 24.33], [-7.17, 7.84, 24.4], [2.53, 4.29, 24.34], [-5.44, 11.04, 24.57], [1.86, 2.8, 25.19], [0.02, 2.47, 25.06], [-4.7, 12.87, 25.27], [1.79, 5.7, 25.41], [-0.44, 4.73, 7.02], [-2.42, 4.68, 6.86], [2.67, 8.01, 7.34], [-0.53, 1.12, 6.98], [-3.0, 6.41, 7.8], [-4.9, 6.36, 7.83], [-0.01, 2.88, 7.85], [-2.77, 2.9, 7.96], [-0.33, 6.38, 9.79], [-2.48, 6.29, 9.82], [-2.37, 2.87, 9.87], [-0.5, 2.75, 9.88], [1.97, 8.08, 10.69], [0.08, 7.99, 10.76], [-0.01, 4.52, 10.8], [-2.78, 4.48, 10.84], [-0.31, 1.23, 12.66], [2.46, 7.97, 12.68], [-2.38, 4.5, 12.73], [-0.5, 4.39, 12.79], [-2.96, 2.95, 13.6], [0.09, 9.63, 13.65], [-0.0, 6.16, 13.7], [-2.77, 6.12, 13.72], [-0.31, 2.85, 15.56], [-2.47, 2.81, 15.58], [-2.38, 6.12, 15.62], [-0.5, 6.02, 15.68], [-2.96, 4.58, 16.49], [-4.84, 4.47, 16.55], [-0.0, 1.0, 16.6], [2.16, 7.74, 16.62], [-0.31, 4.48, 18.45], [-2.47, 4.44, 18.48], [2.56, 7.75, 18.52], [-0.5, 0.86, 18.58], [-2.96, 6.2, 19.39], [-4.84, 6.1, 19.45], [-0.0, 2.63, 19.49], [-2.77, 2.59, 19.52], [-0.31, 6.06, 21.3], [-2.45, 6.05, 21.36], [-2.38, 2.57, 21.42], [-0.48, 2.48, 21.47], [1.96, 7.83, 22.32], [0.07, 7.69, 22.22], [-0.03, 4.24, 22.4], [-2.81, 4.19, 22.37], [-0.49, 0.9, 24.19], [2.22, 7.64, 24.39], [-2.58, 4.09, 24.35], [-0.7, 3.96, 24.31], [-3.36, 2.63, 25.32], [-0.27, 9.23, 24.87], [-0.36, 5.81, 25.14], [-2.7, 5.76, 25.27], [-1.42, 3.41, 37.82], [-0.6, 7.94, 37.83], [1.04, 6.8, 37.99], [-4.31, 2.89, 37.9], [-1.82, 6.2, 37.89], [1.05, 6.8, 35.89], [0.59, 9.59, 35.89], [-1.79, 6.27, 35.89], [-3.07, 4.55, 35.93], [-2.64, 1.75, 35.78], [-0.2, 5.07, 35.77], [-1.42, 3.41, 33.71], [-0.6, 7.94, 33.68], [1.05, 6.81, 33.73], [-4.3, 2.88, 33.72], [-1.83, 6.2, 33.72], [1.05, 6.78, 31.59], [0.59, 9.57, 31.61], [-1.79, 6.3, 31.63], [-3.06, 4.54, 31.64], [-2.65, 1.73, 31.55], [-0.21, 5.07, 31.59], [-1.42, 3.52, 29.62], [-0.59, 7.97, 29.34], [1.02, 6.77, 29.48], [0.58, 9.67, 29.51], [-1.82, 6.26, 29.51], [1.46, 6.74, 27.36], [-4.17, 2.83, 27.34], [-2.0, 6.17, 27.39], [-3.14, 4.61, 27.77], [-2.56, 1.78, 27.84], [-0.16, 5.23, 27.21], [-4.71, 5.68, 37.82], [-3.89, 10.2, 37.83], [-2.25, 9.06, 37.99], [-7.6, 5.15, 37.9], [-5.11, 8.46, 37.89], [-2.24, 9.06, 35.89], [-2.7, 11.86, 35.89], [-5.08, 8.54, 35.89], [-6.36, 6.81, 35.93], [-5.93, 4.02, 35.78], [-3.49, 7.33, 35.77], [-4.71, 5.67, 33.71], [-3.89, 10.2, 33.68], [-2.24, 9.07, 33.73], [-7.58, 5.14, 33.72], [-5.12, 8.47, 33.72], [-2.23, 9.08, 31.59], [-2.68, 11.87, 31.65], [-5.05, 8.56, 31.69], [-6.35, 6.84, 31.67], [-5.93, 4.02, 31.59], [-3.47, 7.36, 31.58], [-4.72, 5.61, 29.66], [-3.77, 10.36, 29.4], [-2.22, 9.11, 29.42], [-7.54, 5.26, 29.48], [-4.99, 8.53, 29.6], [-2.18, 9.29, 27.14], [-7.56, 5.23, 27.32], [-5.17, 8.47, 27.68], [-6.02, 6.71, 27.34], [-5.81, 4.16, 27.2], [-3.46, 7.51, 27.28], [-8.0, 7.94, 37.82], [2.69, 5.68, 37.83], [-5.54, 11.32, 37.99], [-1.02, 0.63, 37.9], [1.47, 3.93, 37.89], [-5.53, 11.32, 35.89], [3.88, 7.33, 35.89], [1.5, 4.01, 35.89], [0.22, 2.28, 35.93], [-9.22, 6.28, 35.78], [-6.78, 9.59, 35.77], [-8.0, 7.93, 33.71], [2.69, 5.67, 33.68], [-5.53, 11.33, 33.73], [-1.01, 0.62, 33.72], [1.46, 3.94, 33.72], [-5.52, 11.34, 31.6], [3.87, 7.32, 31.69], [1.48, 4.0, 31.65], [0.22, 2.26, 31.66], [-9.22, 6.28, 31.62], [-6.77, 9.6, 31.57], [-7.99, 7.95, 29.72], [2.56, 5.48, 29.46], [-5.54, 11.31, 29.47], [3.96, 7.23, 29.65], [1.34, 3.89, 29.45], [-5.64, 11.16, 27.33], [-0.9, 0.75, 27.75], [1.53, 3.88, 27.03], [-0.08, 2.36, 26.89], [-9.24, 6.34, 27.4], [-6.91, 9.42, 27.72]], "largest_force_eV_per_A": 0.063}, "run_times": ["structure search with the learned potential PET-MAD and D3 (267 atoms): 587 s on 16 vCPUs (AMD EPYC).", "r²SCAN+rVV10 potentials and edges of a bulk crystal in our DFT code (8 atoms): 4 s on 16 vCPUs (AMD EPYC).", "HSE06 band edges of a bulk crystal in our DFT code (8 atoms): 5 s on 16 vCPUs (AMD EPYC).", "r²SCAN+rVV10 relaxation of a slab in our DFT code, 5 runs (99 to 267 atoms): 129 to 2,162 s each on 16 vCPUs (AMD EPYC, Intel Xeon).", "r²SCAN+rVV10 single point of a slab in our DFT code, 2 runs (267 atoms): 270 to 296 s each on 60 vCPUs (Intel Xeon).", "r²SCAN+rVV10 single point of a slab in our DFT code, 3 runs (99 to 168 atoms): 89 to 119 s each on 16 vCPUs (AMD EPYC, Intel Xeon)."]}